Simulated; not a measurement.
{"reaction": "Y(CF3)3 → Y(CF3)2 + CF3", "what": "Loss of CF3 from tris(trifluoromethyl)yttrium as a radical, in the gas", "ligands": {"CF3": "trifluoromethyl"}, "about": "Each species is calculated as one uncharged molecule in vacuum, in its lowest form found, whatever its form in a real solid, liquid or vapour. Molecules are chosen to fill series, and some have never been made.", "series": ["Loss of CF3 from M(CF3)3 as a radical, in the gas", "Loss of X from YX3 as a radical, in the gas", "Loss of CF3 from Y(CF3)Z2 as a radical, in the gas"], "method": {"program": "The DFT code, in Gaussian basis sets, with all electrons and scalar relativity (X2C).", "structures": "Shapes, conformers and spins were searched with the learned potential OrbMol-v2. The lowest few of each spin were then relaxed in PBE0-D3(BJ), which also gave the harmonic vibrations. That used x2c-TZVPPall on C and H, and the energies' basis on other atoms."}, "no_result": "No intact minimum of Y(CF3)3 was found: in PBE0-D3(BJ) it rearranged as it relaxed, with 1 C–F bond broken. No intact minimum of Y(CF3)2 was found: in PBE0-D3(BJ) it rearranged as it relaxed, with 2 C–F bonds broken.", "run_times": ["search over shapes, conformers and spins, with the learned potential OrbMol-v2, 3 runs (4 to 13 atoms): 13 to 31 s each on 4 vCPUs (AMD EPYC, Intel Xeon).", "PBE0-D3(BJ) relaxations and vibrations, in the DFT code (13 atoms): 228 s on 8 vCPUs (AMD EPYC).", "PBE0-D3(BJ) relaxations and vibrations, in the DFT code, 2 runs (4 to 9 atoms): 25 to 1,085 s each on 4 vCPUs (AMD EPYC).", "single points in four functionals, with PBE0's charges and bond orders, in the DFT code (4 atoms): 10 s on 4 vCPUs (AMD EPYC)."]}